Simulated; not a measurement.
{"material": "amorphous Al₇₄Si₂₆ oxide", "family": "silicate, aluminate and oxynitride glasses", "design": {"Al": 74, "Mg": 0, "Sr": 0, "La": 0, "Y": 0, "Sc": 0, "Ta": 0, "Ti": 0, "nitrogen": 0}, "nominal_atomic_percent": {"Al": 28.14, "Si": 9.89, "O": 61.98}, "method": "One small cell of this glass, which a learned potential quenched from the melt. r²SCAN in the DFT code relaxed the atoms without spin, in a cell whose volume the potential had set, and HSE06 was run on the result. A gap lies between a cell's highest filled and lowest empty levels at Γ, so tail and defect states count. The formation energy is from the elements' crystals and O₂ and N₂ molecules, with no correction. The quench is many orders of magnitude faster than any real melt's, and the glass has no hydrogen or pores, so a deposited film may be denser or lighter. This composition may crystallise or unmix when it is really melted.", "check_against_measurements": "None of these values has been checked against measurements.", "atoms_in_the_cell": {"Al": 22, "O": 49, "Si": 8}, "shows_crystalline_order": false, "formation_energy_ev_per_atom": -3.051, "r2scan_gap_ev": 4.053, "hse06_gap_ev": 5.151, "relaxation": {"converged": true, "steps": 5, "energy_change_ev": -0.064, "largest_force_left_ev_per_angstrom": 0.061}, "structure_from_the_learned_potential": {"cubic_cell_side_angstrom": 9.912, "positions_angstrom": {"Al": [[7.658, 9.48, 2.872], [8.017, 9.113, 8.783], [4.153, 5.724, 6.309], [5.931, 1.196, 4.134], [5.289, 7.499, 2.33], [6.667, 4.299, 4.831], [6.36, 1.582, 0.83], [1.717, 4.401, 2.775], [9.551, 4.333, 0.331], [2.819, 2.138, 3.567], [5.096, 7.122, 9.225], [0.674, 9.817, 0.905], [8.426, 6.976, 1.233], [3.756, 0.904, 6.064], [8.636, 3.137, 2.633], [5.356, 0.07, 8.611], [8.91, 1.94, 9.426], [2.315, 2.549, 0.41], [2.896, 8.011, 7.346], [3.411, 9.38, 0.402], [6.437, 4.742, 1.606], [6.552, 2.375, 6.839]], "O": [[1.305, 7.657, 7.972], [4.418, 7.899, 0.821], [4.844, 0.674, 0.326], [2.221, 5.985, 2.409], [0.612, 2.785, 0.026], [9.689, 9.804, 5.105], [7.997, 5.305, 0.887], [7.128, 0.896, 9.192], [9.736, 7.17, 2.326], [5.725, 3.264, 0.817], [5.538, 5.423, 5.392], [3.465, 3.413, 9.374], [9.209, 5.935, 7.455], [4.17, 1.258, 4.297], [0.502, 3.759, 6.546], [1.751, 8.397, 1.086], [0.601, 5.676, 9.691], [2.718, 3.09, 2.077], [2.421, 1.943, 6.306], [1.638, 0.926, 3.429], [3.15, 9.174, 5.888], [3.097, 4.438, 6.715], [8.252, 8.834, 7.077], [2.188, 0.792, 0.595], [9.461, 0.231, 9.511], [4.513, 8.337, 3.675], [7.123, 8.034, 2.03], [7.182, 9.814, 4.638], [5.801, 3.346, 8.06], [1.84, 8.221, 3.679], [9.39, 9.853, 2.415], [5.411, 5.435, 9.67], [0.088, 4.151, 2.176], [8.147, 2.393, 1.093], [2.089, 3.617, 4.393], [5.259, 0.93, 7.014], [8.885, 7.639, 9.505], [6.5, 0.878, 2.489], [3.622, 9.192, 8.524], [8.045, 1.441, 6.703], [6.285, 8.422, 8.856], [7.806, 4.077, 6.186], [8.694, 3.592, 8.615], [5.495, 5.842, 2.467], [4.19, 6.809, 7.745], [6.142, 2.608, 5.109], [7.238, 4.047, 3.156], [9.136, 2.061, 3.862], [3.034, 6.845, 5.535]], "Si": [[4.988, 3.873, 9.321], [3.182, 8.127, 4.568], [9.034, 4.341, 7.176], [2.014, 3.483, 6.085], [8.293, 0.041, 5.956], [0.12, 0.742, 3.788], [1.412, 7.362, 2.352], [0.138, 6.758, 8.591]]}}, "structure_relaxed_by_dft": {"cubic_cell_side_angstrom": 9.912, "positions_angstrom": {"Al": [[7.659, 9.474, 2.867], [8.013, 9.107, 8.786], [4.15, 5.72, 6.29], [5.939, 1.192, 4.141], [5.258, 7.481, 2.309], [6.668, 4.307, 4.836], [6.371, 1.585, 0.818], [1.739, 4.411, 2.784], [9.566, 4.345, 0.35], [2.82, 2.144, 3.575], [5.092, 7.112, 9.192], [0.68, 9.822, 0.914], [8.416, 6.972, 1.238], [3.744, 0.895, 6.078], [8.655, 3.156, 2.656], [5.36, 0.07, 8.596], [8.916, 1.942, 9.434], [2.324, 2.547, 0.403], [2.878, 8.012, 7.342], [3.416, 9.38, 0.379], [6.439, 4.741, 1.61], [6.559, 2.384, 6.831]], "O": [[1.289, 7.663, 7.97], [4.412, 7.896, 0.793], [4.861, 0.665, 0.317], [2.23, 6.001, 2.425], [0.613, 2.78, 0.049], [9.709, 9.807, 5.126], [7.995, 5.305, 0.893], [7.136, 0.898, 9.188], [9.71, 7.163, 2.346], [5.726, 3.264, 0.822], [5.536, 5.43, 5.379], [3.471, 3.405, 9.362], [9.206, 5.934, 7.469], [4.17, 1.252, 4.305], [0.504, 3.773, 6.555], [1.732, 8.385, 1.087], [0.613, 5.684, 9.701], [2.733, 3.088, 2.076], [2.403, 1.93, 6.308], [1.626, 0.944, 3.42], [3.141, 9.159, 5.874], [3.119, 4.416, 6.715], [8.27, 8.836, 7.081], [2.203, 0.789, 0.606], [9.471, 0.233, 9.516], [4.488, 8.306, 3.653], [7.109, 8.037, 2.019], [7.202, 9.809, 4.637], [5.801, 3.326, 8.063], [1.824, 8.219, 3.674], [9.388, 9.875, 2.433], [5.414, 5.433, 9.644], [0.104, 4.162, 2.186], [8.155, 2.403, 1.107], [2.091, 3.613, 4.397], [5.267, 0.916, 6.995], [8.881, 7.644, 9.517], [6.502, 0.878, 2.488], [3.621, 9.214, 8.502], [8.045, 1.448, 6.694], [6.28, 8.425, 8.846], [7.802, 4.074, 6.196], [8.707, 3.593, 8.624], [5.472, 5.831, 2.449], [4.171, 6.819, 7.722], [6.132, 2.614, 5.104], [7.247, 4.06, 3.161], [9.139, 2.082, 3.892], [3.006, 6.816, 5.51]], "Si": [[4.996, 3.877, 9.322], [3.166, 8.103, 4.561], [9.034, 4.346, 7.183], [2.018, 3.482, 6.096], [8.314, 0.043, 5.968], [0.117, 0.762, 3.807], [1.39, 7.36, 2.356], [0.136, 6.755, 8.6]]}}, "run_times": ["a learned potential's quench at 7 K/ps in LAMMPS, 4 melts to a run, 4 runs (397 to 400 atoms): 3,901 to 3,987 s each on 4 vCPUs (AMD EPYC).", "a learned potential's quench of 6 small cells in LAMMPS (79 atoms): 285 s on 4 vCPUs (AMD EPYC).", "r²SCAN relaxation, 6 runs (79 to 84 atoms): 10 to 56 s each on 16 vCPUs (AMD EPYC).", "r²SCAN single point, 6 runs (79 to 84 atoms): 5 to 10 s each on 16 vCPUs (AMD EPYC, Intel Xeon).", "HSE06 single point, 6 runs (79 to 84 atoms): 12 to 25 s each on 16 vCPUs (AMD EPYC, Intel Xeon)."]}